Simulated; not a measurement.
{"material": "P4/nmm SnO(001) on Ia-3 Lu₂O₃(100)", "family": "junctions of semiconductors and insulators", "design": {"substrate": "Lu2O3", "film": "SnO", "fit": 1}, "method": "One abrupt interface between two stoichiometric slabs in vacuum, at 0 K, with the film strained to the substrate. Indices are on the axes of each space group's standard setting. Each crystal was relaxed beforehand in r²SCAN+rVV10 in VASP. The learned potential PET-MAD ranked its faces and endings, and with D3 chose the arrangement, and but for magnetic metals and some other magnets set the film's thinning and inner displacements and each slab's far face, which DFT holds as they are. r²SCAN+rVV10 in our DFT code (PAW, 480 eV, dipole correction) relaxed up to 6 Å on each side of the interface, and the same atoms of each slab alone, for up to three pairs of endings. The values are those of the pair with the highest work of separation less the cost of its two cuts, which is the potential's less what the bare slabs gain in DFT. Band edges are those of the unstrained bulk crystals in HSE06, plus any spin–orbit shift from r²SCAN in VASP, lined up by the atoms' potentials in each slab's middle, and followed to the interface along any field there.", "check_against_measurements": {"summary": "The valence offsets were compared with published measurements on 103 pairs, whatever face was measured, and the conduction offsets on 40, many of them derived from measured gaps. They were 0.91 and 0.93 eV off (root mean square). Half of the valence offsets were within 0.38 eV, but 19 missed by over 1 eV, and the worst by 3.9 eV. Sorted afterwards, those with a face that is said to be made neutral by a partly filled plane, or with a warning of a field, did no better than predicting no change, and those with a gap of over 6 eV were about 1.2 eV off. The work and the dipole are unchecked. About a fifth of the library was added after this comparison: most of its magnets, ordered alloys and semimetals, every crystal of over 24 atoms, and those with Pr, Nd or a noble gas.", "properties": {"valence offset": {"bar": "missed, with a mean error in a change of 0.92 eV, against a bar of 0.35 and 1.76 for predicting no change", "least_change_taken_as_resolved": "0.95 eV"}, "conduction offset": {"bar": "missed, with a mean error in a change of 0.70 eV, against a bar of 0.35 and 1.42 for predicting no change", "least_change_taken_as_resolved": "0.95 eV"}}}, "warnings": ["The 4f electrons of Lu are held in the core, as for a trivalent atom, by pslibrary's PAW files with an added f projector that was set by agreement with VASP.", "Only those faces of Lu₂O₃ that have small cells were tried, so it may have one of lower energy.", "Nothing tests how far the two crystals would react in time, or whether this interface could be grown. Other faces, endings or oxygen contents can give very different values."], "caution": "Some of these results are doubtful; see the notes after them.", "substrate": {"formula": "Lu2O3", "space_group": "Ia-3", "face": "(100)", "cells_in_the_ending": 1, "outer_planes_before_relaxing": "O, Lu₂ at 1.2 Å, Lu₂ at 1.6 Å, O₇ at 2.4 Å (the cut goes through a plane of O₈, and leaves it partly filled, with O)", "on_the_relaxed_bare_face": "each element's outermost atom lies at a depth of 0.0 Å for O and 1.2 Å for Lu", "hse06_gap_eV": 5.72, "r2scan_rvv10_gap_without_spin_orbit_coupling_eV": 4.64, "spin_orbit_coupling_included": true, "bare_ionisation_energy_eV": 5.88, "bare_electron_affinity_eV": 0.16}, "film": {"formula": "SnO", "space_group": "P4/nmm", "face": "(001)", "cells_in_the_ending": 1, "outer_planes_before_relaxing": "Sn, O₂ at 1.2 Å, Sn at 2.3 Å", "on_the_relaxed_bare_face": "each element's outermost atom lies at a depth of 0.0 Å for Sn and 1.2 Å for O", "note": "The lattice lengths are the unstrained crystal's, and the bare levels the strained film's.", "hse06_gap_eV": 0.24, "r2scan_rvv10_gap_without_spin_orbit_coupling_eV": -0.01, "spin_orbit_coupling_included": true, "bare_ionisation_energy_eV": 4.39, "bare_electron_affinity_eV": 4.14}, "fit": "8 cells of SnO(001) on 1 of Lu₂O₃(100), with [1-10] along [001], in 104.8 Å² and 320 atoms; the film is strained by −4.7% and −4.7% in the plane and +4.2% along its normal", "values": {"valence_offset_eV": 2.29, "conduction_offset_eV": -3.19, "work_of_separation_J_per_m2": 0.76, "shortest_distance_across_A": 2.09, "interface_dipole_eV": 0.79, "alignment": "straddling (type I), with the lower conduction edge in SnO and the higher valence edge in SnO"}, "standard_errors": {}, "definitions": {"valence_offset_eV": "The film's valence edge less the substrate's.", "conduction_offset_eV": "The film's conduction edge less the substrate's.", "work_of_separation_J_per_m2": "The energy to part the interface into two relaxed slabs, with the film still strained.", "shortest_distance_across_A": "The shortest distance between an atom of the substrate and one of the film.", "interface_dipole_eV": "How far joining raises the film's levels against the substrate's, from where a common vacuum level puts them."}, "search": ["the learned potential PET-MAD, with D3's dispersion, relaxed 32 placings of 2 pairs of endings, and has a work of separation of 0.86 J/m² for this one", "Lu₂O₃ ends, before relaxing and in one cell of its face, in O, Lu₂ at 1.2 Å, Lu₂ at 1.6 Å, O₇ at 2.4 Å (the cut goes through a plane of O₈, and leaves it partly filled, with O)", "SnO ends, before relaxing and in one cell of its face, in Sn, O₂ at 1.2 Å, Sn at 2.3 Å"], "other_endings": ["in the same DFT with Lu₂O₃ ending in O₂, Lu₂ at 1.2 Å, Lu₂ at 1.6 Å, O₆ at 2.4 Å (the cut goes through a plane of O₈, and leaves it partly filled, with O₂), which ranks 0.06 J/m² behind: valence offset +3.54 eV, conduction offset −1.94 eV, dipole +0.11 eV and work of separation 0.63 J/m², with a bare ionisation energy of 7.81 eV for Lu₂O₃ and Sn–O nearest across (its joined cell's furthest atom, of O, moved 1.31 Å; less sure, for next to no gap in the joined cell, states deep in a bare slab's gap and a rearranged joined cell)"], "bonding": "shortest distance across 2.09 Å (Sn–O, the film's atom first); contacts within 1.17 times their covalent radii and 0.7 Å of both atoms' shortest: Sn–O 1.9 per nm² at 2.09–2.35 Å, Sn–Lu 7.6 per nm² at 3.33–3.68 Å", "structure": {"cell_A": [[10.239, 0.0, 0.0], [0.0, 10.239, 0.0], [0.0, 0.0, 60.48]], "symbols": "O Lu Lu Lu Lu O O O O O O O O O O O Lu Lu Lu Lu Lu Lu Lu Lu O O O O O O O O O O O O Lu Lu Lu Lu Lu Lu Lu Lu O O O O O O O O O O O O Lu Lu Lu Lu Lu Lu Lu Lu O O O O O O O O O O O O Lu Lu Lu Lu Lu Lu Lu Lu O O O O O O O O O O O O Lu Lu Lu Lu Lu Lu Lu Lu O O O O O O O O O O O O Lu Lu Lu Lu Lu Lu Lu Lu O O O O O O O O O O O O Lu Lu Lu Lu Lu Lu Lu Lu O O O O O O O O O O O Lu Lu Lu Lu O Sn O O Sn Sn O O Sn Sn O O Sn Sn O O Sn Sn O O Sn Sn O O Sn Sn O O Sn Sn O O Sn Sn O O Sn Sn O O Sn Sn O O Sn Sn O O Sn Sn O O Sn Sn O O Sn Sn O O Sn Sn O O Sn Sn O O Sn Sn O O Sn Sn O O Sn Sn O O Sn Sn O O Sn Sn O O Sn Sn O O Sn Sn O O Sn Sn O O Sn Sn O O Sn Sn O O Sn Sn O O Sn Sn O O Sn Sn O O Sn Sn O O Sn Sn O O Sn Sn O O Sn Sn O O Sn Sn O O Sn Sn O O Sn Sn O O Sn Sn O O Sn Sn O O Sn Sn O O Sn", "substrate_atoms": 160, "positions_from_the_learned_potential_A": [[8.64, 6.4, 6.7], [4.77, 7.44, 7.91], [9.75, 7.62, 7.91], [2.53, 0.13, 8.25], [7.92, 5.1, 8.16], [1.36, 8.55, 8.64], [9.25, 3.62, 8.92], [6.37, 6.76, 8.86], [3.85, 1.58, 8.88], [3.63, 6.19, 8.97], [8.79, 9.01, 9.0], [6.96, 0.85, 9.13], [6.46, 4.0, 9.35], [1.24, 1.13, 9.44], [9.1, 6.34, 9.48], [4.07, 9.03, 9.01], [7.63, 7.8, 10.35], [7.76, 2.46, 10.09], [2.67, 2.43, 10.41], [2.55, 7.62, 10.31], [5.29, 0.43, 10.14], [10.12, 4.73, 10.46], [10.18, 9.93, 10.31], [5.22, 5.33, 10.32], [9.19, 1.22, 11.4], [4.03, 3.87, 11.37], [6.14, 9.03, 11.36], [1.13, 6.34, 11.32], [3.58, 1.1, 11.7], [1.57, 9.1, 11.62], [6.69, 6.24, 11.68], [8.69, 4.01, 11.74], [3.88, 6.68, 11.79], [6.37, 1.62, 11.77], [8.98, 8.69, 11.83], [1.26, 3.55, 11.69], [2.58, 5.12, 12.58], [7.64, 0.05, 12.56], [9.9, 2.55, 12.92], [0.33, 7.69, 12.91], [5.44, 7.68, 12.91], [4.82, 2.54, 12.92], [7.67, 5.12, 13.26], [2.56, 10.23, 13.24], [6.35, 3.56, 14.05], [3.89, 8.68, 14.05], [1.23, 1.56, 14.05], [9.01, 6.68, 14.05], [6.68, 9.13, 14.17], [8.68, 1.11, 14.17], [3.56, 4.01, 14.17], [1.56, 6.23, 14.17], [1.11, 9.01, 14.5], [6.23, 6.35, 14.5], [4.01, 1.23, 14.5], [9.13, 3.89, 14.5], [2.56, 2.56, 15.5], [2.56, 7.68, 15.5], [7.68, 7.68, 15.5], [7.68, 2.56, 15.5], [0.0, 5.46, 15.5], [5.12, 9.9, 15.5], [5.12, 4.78, 15.5], [0.0, 0.34, 15.5], [4.01, 6.35, 16.5], [9.13, 9.01, 16.5], [1.11, 3.89, 16.5], [6.23, 1.23, 16.5], [8.68, 6.23, 16.83], [6.68, 4.01, 16.83], [1.56, 1.11, 16.83], [3.56, 9.13, 16.83], [9.01, 1.56, 16.95], [1.23, 6.68, 16.95], [3.89, 3.56, 16.95], [6.35, 8.68, 16.95], [7.68, 0.0, 17.72], [2.56, 5.12, 17.72], [4.78, 7.68, 18.06], [5.46, 2.56, 18.06], [0.34, 2.56, 18.06], [9.9, 7.68, 18.06], [2.56, 0.0, 18.4], [7.68, 5.12, 18.4], [1.23, 8.68, 19.17], [9.01, 3.56, 19.17], [6.35, 6.68, 19.17], [3.89, 1.56, 19.17], [1.56, 4.01, 19.29], [3.56, 6.23, 19.29], [8.68, 9.13, 19.29], [6.68, 1.11, 19.29], [6.23, 3.89, 19.62], [1.11, 1.23, 19.62], [9.13, 6.35, 19.62], [4.01, 9.01, 19.62], [7.68, 7.68, 20.62], [7.68, 2.56, 20.62], [2.56, 2.56, 20.62], [2.56, 7.68, 20.62], [5.12, 0.34, 20.62], [0.0, 4.78, 20.62], [0.0, 9.9, 20.62], [5.12, 5.46, 20.62], [9.13, 1.23, 21.62], [4.01, 3.89, 21.62], [6.23, 9.01, 21.62], [1.11, 6.35, 21.62], [3.56, 1.11, 21.95], [1.56, 9.13, 21.95], [6.68, 6.23, 21.95], [8.68, 4.01, 21.95], [3.89, 6.68, 22.07], [6.35, 1.56, 22.07], [9.01, 8.68, 22.07], [1.23, 3.56, 22.07], [2.57, 5.11, 22.86], [7.67, 0.01, 22.87], [9.91, 2.55, 23.21], [0.34, 7.69, 23.19], [5.41, 7.71, 23.21], [4.79, 2.56, 23.21], [7.67, 5.13, 23.54], [2.59, 10.2, 23.55], [6.35, 3.57, 24.3], [3.87, 8.64, 24.35], [1.27, 1.56, 24.3], [8.99, 6.69, 24.44], [6.66, 9.15, 24.42], [8.67, 1.12, 24.46], [3.55, 3.98, 24.45], [1.55, 6.23, 24.37], [1.04, 9.03, 24.71], [6.22, 6.37, 24.75], [4.11, 1.21, 24.76], [9.11, 3.89, 24.8], [2.63, 2.43, 25.81], [2.48, 7.82, 25.99], [7.57, 7.83, 25.73], [7.65, 2.59, 25.78], [0.13, 5.48, 25.64], [4.98, 9.83, 26.01], [5.06, 4.89, 25.78], [0.02, 0.31, 25.8], [3.79, 6.27, 26.69], [9.0, 9.11, 26.71], [1.16, 3.9, 26.69], [6.21, 1.21, 27.13], [6.63, 4.06, 27.1], [1.43, 1.22, 27.13], [3.3, 9.38, 27.02], [8.9, 1.69, 27.36], [1.03, 6.62, 27.17], [3.84, 3.48, 27.36], [6.39, 8.68, 27.24], [7.72, 10.09, 27.97], [2.42, 5.21, 27.9], [5.54, 2.82, 28.27], [0.37, 2.57, 28.15], [1.16, 4.31, 29.44], [6.99, 5.41, 53.78], [5.71, 6.69, 52.55], [5.71, 4.13, 52.55], [4.43, 5.41, 51.34], [7.0, 5.4, 48.55], [5.72, 6.68, 47.34], [5.72, 4.12, 47.34], [4.44, 5.4, 46.13], [7.0, 5.4, 43.58], [5.72, 6.68, 42.37], [5.72, 4.12, 42.37], [4.44, 5.4, 41.16], [7.0, 5.4, 38.61], [5.72, 6.68, 37.39], [5.72, 4.12, 37.4], [4.44, 5.4, 36.19], [6.95, 5.6, 33.47], [5.49, 7.07, 31.03], [5.56, 4.56, 32.19], [4.41, 5.32, 30.63], [1.87, 5.41, 53.78], [0.59, 6.69, 52.55], [0.59, 4.13, 52.55], [9.55, 5.41, 51.34], [1.88, 5.4, 48.55], [0.6, 6.68, 47.34], [0.6, 4.12, 47.34], [9.56, 5.4, 46.13], [1.88, 5.4, 43.58], [0.6, 6.68, 42.37], [0.6, 4.12, 42.37], [9.56, 5.4, 41.16], [1.88, 5.4, 38.61], [0.6, 6.68, 37.39], [0.6, 4.12, 37.4], [9.56, 5.4, 36.19], [1.75, 5.32, 32.98], [0.53, 6.43, 31.5], [0.41, 3.8, 31.95], [9.69, 5.04, 30.41], [4.43, 2.85, 53.78], [3.15, 4.13, 52.55], [3.15, 1.57, 52.55], [1.87, 2.85, 51.34], [4.44, 2.84, 48.55], [3.16, 4.12, 47.34], [3.16, 1.56, 47.34], [1.88, 2.84, 46.13], [4.44, 2.84, 43.58], [3.16, 4.12, 42.37], [3.16, 1.56, 42.37], [1.88, 2.84, 41.16], [4.44, 2.84, 38.61], [3.16, 4.12, 37.39], [3.16, 1.56, 37.4], [1.88, 2.84, 36.19], [4.33, 2.95, 33.38], [3.04, 3.92, 31.91], [3.28, 1.35, 32.31], [1.84, 2.52, 30.93], [6.99, 0.29, 53.78], [5.71, 1.57, 52.55], [5.71, 9.25, 52.55], [4.43, 0.29, 51.34], [7.0, 0.28, 48.55], [5.72, 1.56, 47.34], [5.72, 9.24, 47.34], [4.44, 0.28, 46.13], [7.0, 0.28, 43.58], [5.72, 1.56, 42.37], [5.72, 9.24, 42.37], [4.44, 0.28, 41.16], [7.0, 0.28, 38.61], [5.72, 1.56, 37.39], [5.72, 9.24, 37.4], [4.44, 0.28, 36.19], [7.12, 0.34, 33.26], [5.78, 1.87, 32.27], [5.99, 9.52, 31.79], [4.61, 0.57, 30.79], [9.55, 2.85, 53.78], [8.27, 4.13, 52.55], [8.27, 1.57, 52.55], [6.99, 2.85, 51.34], [9.56, 2.84, 48.55], [8.28, 4.12, 47.34], [8.28, 1.56, 47.34], [7.0, 2.84, 46.13], [9.56, 2.84, 43.58], [8.28, 4.12, 42.37], [8.28, 1.56, 42.37], [7.0, 2.84, 41.16], [9.56, 2.84, 38.61], [8.28, 4.12, 37.39], [8.28, 1.56, 37.4], [7.0, 2.84, 36.19], [9.56, 2.76, 33.44], [8.07, 4.1, 32.65], [8.34, 1.66, 32.0], [7.02, 3.14, 31.15], [1.87, 0.29, 53.78], [0.59, 1.57, 52.55], [0.59, 9.25, 52.55], [9.55, 0.29, 51.34], [1.88, 0.28, 48.55], [0.6, 1.56, 47.34], [0.6, 9.24, 47.34], [9.56, 0.28, 46.13], [1.88, 0.28, 43.58], [0.6, 1.56, 42.37], [0.6, 9.24, 42.37], [9.56, 0.28, 41.16], [1.88, 0.28, 38.61], [0.6, 1.56, 37.39], [0.6, 9.24, 37.4], [9.56, 0.28, 36.19], [2.02, 10.06, 33.1], [0.62, 1.22, 32.36], [0.79, 9.01, 31.53], [9.66, 0.33, 30.86], [4.43, 7.97, 53.78], [3.15, 9.25, 52.55], [3.15, 6.69, 52.55], [1.87, 7.97, 51.34], [4.44, 7.96, 48.55], [3.16, 9.24, 47.34], [3.16, 6.68, 47.34], [1.88, 7.96, 46.13], [4.44, 7.96, 43.58], [3.16, 9.24, 42.37], [3.16, 6.68, 42.37], [1.88, 7.96, 41.16], [4.44, 7.96, 38.61], [3.16, 9.24, 37.39], [3.16, 6.68, 37.4], [1.88, 7.96, 36.19], [4.58, 7.95, 32.72], [3.39, 9.16, 31.42], [3.13, 6.54, 31.84], [2.03, 7.8, 30.34], [9.55, 7.97, 53.78], [8.27, 9.25, 52.55], [8.27, 6.69, 52.55], [6.99, 7.97, 51.34], [9.56, 7.96, 48.55], [8.28, 9.24, 47.34], [8.28, 6.68, 47.34], [7.0, 7.96, 46.13], [9.56, 7.96, 43.58], [8.28, 9.24, 42.37], [8.28, 6.68, 42.37], [7.0, 7.96, 41.16], [9.56, 7.96, 38.61], [8.28, 9.24, 37.39], [8.28, 6.68, 37.4], [7.0, 7.96, 36.19], [9.72, 7.78, 32.97], [8.56, 9.36, 32.15], [7.99, 6.85, 32.11], [7.22, 8.12, 30.64]], "relaxed_positions_A": [[8.64, 6.4, 6.7], [4.77, 7.44, 7.91], [9.75, 7.62, 7.91], [2.53, 0.13, 8.25], [7.92, 5.1, 8.16], [1.36, 8.55, 8.64], [9.25, 3.62, 8.92], [6.37, 6.76, 8.86], [3.85, 1.58, 8.88], [3.63, 6.19, 8.97], [8.79, 9.01, 9.0], [6.96, 0.85, 9.13], [6.46, 4.0, 9.35], [1.24, 1.13, 9.44], [9.1, 6.34, 9.48], [4.07, 9.03, 9.01], [7.63, 7.8, 10.35], [7.76, 2.46, 10.09], [2.67, 2.43, 10.41], [2.55, 7.62, 10.31], [5.29, 0.43, 10.14], [10.12, 4.73, 10.46], [10.18, 9.93, 10.31], [5.22, 5.33, 10.32], [9.19, 1.22, 11.4], [4.03, 3.87, 11.37], [6.14, 9.03, 11.36], [1.13, 6.34, 11.32], [3.58, 1.1, 11.7], [1.57, 9.1, 11.62], [6.69, 6.24, 11.68], [8.69, 4.01, 11.74], [3.88, 6.68, 11.79], [6.37, 1.62, 11.77], [8.98, 8.69, 11.83], [1.26, 3.55, 11.69], [2.58, 5.12, 12.58], [7.64, 0.05, 12.56], [9.9, 2.55, 12.92], [0.33, 7.69, 12.91], [5.44, 7.68, 12.91], [4.82, 2.54, 12.92], [7.67, 5.12, 13.26], [2.56, 10.23, 13.24], [6.35, 3.56, 14.05], [3.89, 8.68, 14.05], [1.23, 1.56, 14.05], [9.01, 6.68, 14.05], [6.68, 9.13, 14.17], [8.68, 1.11, 14.17], [3.56, 4.01, 14.17], [1.56, 6.23, 14.17], [1.11, 9.01, 14.5], [6.23, 6.35, 14.5], [4.01, 1.23, 14.5], [9.13, 3.89, 14.5], [2.56, 2.56, 15.5], [2.56, 7.68, 15.5], [7.68, 7.68, 15.5], [7.68, 2.56, 15.5], [0.0, 5.46, 15.5], [5.12, 9.9, 15.5], [5.12, 4.78, 15.5], [0.0, 0.34, 15.5], [4.01, 6.35, 16.5], [9.13, 9.01, 16.5], [1.11, 3.89, 16.5], [6.23, 1.23, 16.5], [8.68, 6.23, 16.83], [6.68, 4.01, 16.83], [1.56, 1.11, 16.83], [3.56, 9.13, 16.83], [9.01, 1.56, 16.95], [1.23, 6.68, 16.95], [3.89, 3.56, 16.95], [6.35, 8.68, 16.95], [7.68, 0.0, 17.72], [2.56, 5.12, 17.72], [4.78, 7.68, 18.06], [5.46, 2.56, 18.06], [0.34, 2.56, 18.06], [9.9, 7.68, 18.06], [2.56, 0.0, 18.4], [7.68, 5.12, 18.4], [1.23, 8.68, 19.17], [9.01, 3.56, 19.17], [6.35, 6.68, 19.17], [3.89, 1.56, 19.17], [1.56, 4.01, 19.29], [3.56, 6.23, 19.29], [8.68, 9.13, 19.29], [6.68, 1.11, 19.29], [6.23, 3.89, 19.62], [1.11, 1.23, 19.62], [9.13, 6.35, 19.62], [4.01, 9.01, 19.62], [7.68, 7.68, 20.62], [7.68, 2.56, 20.62], [2.56, 2.56, 20.62], [2.56, 7.68, 20.62], [5.12, 0.34, 20.62], [0.0, 4.78, 20.62], [0.0, 9.9, 20.62], [5.12, 5.46, 20.62], [9.13, 1.23, 21.62], [4.01, 3.89, 21.62], [6.23, 9.01, 21.62], [1.11, 6.35, 21.62], [3.56, 1.11, 21.95], [1.56, 9.13, 21.95], [6.68, 6.23, 21.95], [8.68, 4.01, 21.95], [3.89, 6.68, 22.07], [6.35, 1.56, 22.07], [9.01, 8.68, 22.07], [1.23, 3.56, 22.07], [2.57, 5.12, 22.83], [7.67, 0.01, 22.83], [9.9, 2.56, 23.17], [0.35, 7.7, 23.17], [5.42, 7.7, 23.18], [4.78, 2.55, 23.17], [7.66, 5.14, 23.52], [2.59, 10.2, 23.53], [6.34, 3.58, 24.27], [3.88, 8.65, 24.34], [1.25, 1.54, 24.25], [8.99, 6.69, 24.42], [6.66, 9.15, 24.39], [8.66, 1.14, 24.42], [3.54, 3.98, 24.41], [1.56, 6.24, 24.34], [1.07, 9.02, 24.7], [6.22, 6.37, 24.73], [4.08, 1.21, 24.74], [9.1, 3.89, 24.76], [2.61, 2.45, 25.7], [2.5, 7.8, 25.94], [7.57, 7.83, 25.67], [7.65, 2.6, 25.71], [0.13, 5.48, 25.59], [4.98, 9.83, 25.94], [5.06, 4.87, 25.71], [0.02, 0.32, 25.7], [3.77, 6.22, 26.63], [8.99, 9.14, 26.62], [1.15, 3.88, 26.62], [6.23, 1.23, 26.99], [6.6, 4.03, 27.03], [1.42, 1.22, 27.03], [3.35, 9.31, 27.0], [8.92, 1.69, 27.27], [1.04, 6.59, 27.12], [3.83, 3.46, 27.26], [6.41, 8.71, 27.18], [7.73, 10.12, 27.85], [2.42, 5.17, 27.79], [5.51, 2.78, 28.14], [0.39, 2.54, 28.04], [1.18, 4.26, 29.41], [7.02, 5.38, 53.55], [5.74, 6.66, 52.32], [5.74, 4.1, 52.32], [4.46, 5.38, 51.11], [7.03, 5.37, 48.32], [5.74, 6.65, 47.11], [5.74, 4.09, 47.11], [4.46, 5.37, 45.9], [7.03, 5.37, 43.35], [5.74, 6.65, 42.14], [5.74, 4.09, 42.14], [4.46, 5.37, 40.93], [7.03, 5.37, 38.38], [5.74, 6.65, 37.17], [5.74, 4.09, 37.17], [4.46, 5.37, 35.96], [6.99, 5.57, 33.41], [5.48, 7.07, 30.91], [5.61, 4.55, 32.13], [4.41, 5.3, 30.59], [1.9, 5.38, 53.55], [0.62, 6.66, 52.32], [0.62, 4.1, 52.32], [9.58, 5.38, 51.11], [1.91, 5.37, 48.32], [0.62, 6.65, 47.11], [0.62, 4.09, 47.11], [9.58, 5.37, 45.9], [1.91, 5.37, 43.35], [0.62, 6.65, 42.14], [0.62, 4.09, 42.14], [9.58, 5.37, 40.93], [1.91, 5.37, 38.38], [0.62, 6.65, 37.17], [0.62, 4.09, 37.17], [9.58, 5.37, 35.96], [1.77, 5.33, 32.94], [0.52, 6.45, 31.48], [0.45, 3.82, 31.9], [9.73, 5.05, 30.36], [4.46, 2.82, 53.55], [3.18, 4.1, 52.32], [3.18, 1.54, 52.32], [1.9, 2.82, 51.11], [4.47, 2.81, 48.32], [3.18, 4.09, 47.11], [3.18, 1.53, 47.11], [1.9, 2.81, 45.9], [4.47, 2.81, 43.35], [3.18, 4.09, 42.14], [3.18, 1.53, 42.14], [1.9, 2.81, 40.93], [4.47, 2.81, 38.38], [3.18, 4.09, 37.17], [3.18, 1.53, 37.17], [1.9, 2.81, 35.96], [4.38, 2.91, 33.35], [3.07, 3.92, 31.92], [3.33, 1.35, 32.27], [1.89, 2.56, 30.87], [7.02, 0.26, 53.55], [5.74, 1.54, 52.32], [5.74, 9.22, 52.32], [4.46, 0.26, 51.11], [7.03, 0.25, 48.32], [5.74, 1.53, 47.11], [5.74, 9.21, 47.11], [4.46, 0.25, 45.9], [7.03, 0.25, 43.35], [5.74, 1.53, 42.14], [5.74, 9.21, 42.14], [4.46, 0.25, 40.93], [7.03, 0.25, 38.38], [5.74, 1.53, 37.17], [5.74, 9.21, 37.17], [4.46, 0.25, 35.96], [7.16, 0.35, 33.2], [5.82, 1.86, 32.21], [6.02, 9.49, 31.77], [4.63, 0.54, 30.76], [9.58, 2.82, 53.55], [8.3, 4.1, 52.32], [8.3, 1.54, 52.32], [7.02, 2.82, 51.11], [9.59, 2.81, 48.32], [8.3, 4.09, 47.11], [8.3, 1.53, 47.11], [7.02, 2.81, 45.9], [9.59, 2.81, 43.35], [8.3, 4.09, 42.14], [8.3, 1.53, 42.14], [7.02, 2.81, 40.93], [9.59, 2.81, 38.38], [8.3, 4.09, 37.17], [8.3, 1.53, 37.17], [7.02, 2.81, 35.96], [9.59, 2.76, 33.36], [8.14, 4.12, 32.53], [8.37, 1.67, 31.91], [7.04, 3.13, 31.08], [1.9, 0.26, 53.55], [0.62, 1.54, 52.32], [0.62, 9.22, 52.32], [9.58, 0.26, 51.11], [1.91, 0.25, 48.32], [0.62, 1.53, 47.11], [0.62, 9.21, 47.11], [9.58, 0.25, 45.9], [1.91, 0.25, 43.35], [0.62, 1.53, 42.14], [0.62, 9.21, 42.14], [9.58, 0.25, 40.93], [1.91, 0.25, 38.38], [0.62, 1.53, 37.17], [0.62, 9.21, 37.17], [9.58, 0.25, 35.96], [2.05, 10.11, 33.06], [0.66, 1.28, 32.31], [0.84, 9.03, 31.53], [9.72, 0.33, 30.82], [4.46, 7.94, 53.55], [3.18, 9.22, 52.32], [3.18, 6.66, 52.32], [1.9, 7.94, 51.11], [4.47, 7.93, 48.32], [3.18, 9.21, 47.11], [3.18, 6.65, 47.11], [1.9, 7.93, 45.9], [4.47, 7.93, 43.35], [3.18, 9.21, 42.14], [3.18, 6.65, 42.14], [1.9, 7.93, 40.93], [4.47, 7.93, 38.38], [3.18, 9.21, 37.17], [3.18, 6.65, 37.17], [1.9, 7.93, 35.96], [4.62, 7.9, 32.65], [3.41, 9.15, 31.43], [3.13, 6.53, 31.79], [2.05, 7.82, 30.29], [9.58, 7.94, 53.55], [8.3, 9.22, 52.32], [8.3, 6.66, 52.32], [7.02, 7.94, 51.11], [9.59, 7.93, 48.32], [8.3, 9.21, 47.11], [8.3, 6.65, 47.11], [7.02, 7.93, 45.9], [9.59, 7.93, 43.35], [8.3, 9.21, 42.14], [8.3, 6.65, 42.14], [7.02, 7.93, 40.93], [9.59, 7.93, 38.38], [8.3, 9.21, 37.17], [8.3, 6.65, 37.17], [7.02, 7.93, 35.96], [9.71, 7.79, 32.92], [8.6, 9.38, 32.11], [7.96, 6.88, 32.08], [7.22, 8.12, 30.56]], "largest_force_eV_per_A": 0.063}, "notes_on_the_results": {"known_limit": "Where our DFT code holds a lanthanide's 4f shell in the core, it uses pslibrary's PAW files with an added f projector. That projector was set by agreement with VASP, so a repeat in VASP isn't wholly independent. ", "warnings": ["Alone, the slab of Lu₂O₃ has states deep in its gap, as a face that isn't fully reconstructed does. Its bare levels, the dipole and the work may therefore be far from a real surface's, and so may the line-up where the crystals hardly bond.", "r²SCAN all but closes SnO's gap, so its edges are less sure.", "The joined cell has rearranged, moving an atom of O in SnO by 1.4 Å, and another search could end elsewhere.", "The crystals have begun to react or mix, and the values include that. These atoms have lost at least half of their shortest bonds to their own crystal, and are bonded to the other: 1 Sn of SnO (from O to O)."]}, "run_times": ["structure search with the learned potential PET-MAD and D3 (320 atoms): 1,310 s on 16 vCPUs (AMD EPYC).", "r²SCAN+rVV10 potentials and edges of a bulk crystal in our DFT code (40 atoms): 13 s on 16 vCPUs (AMD EPYC).", "HSE06 band edges of a bulk crystal in our DFT code (40 atoms): 102 s on 60 vCPUs (AMD EPYC).", "r²SCAN+rVV10 potentials and edges of a bulk crystal in our DFT code (4 atoms): 7 s on 16 vCPUs (Intel Xeon).", "HSE06 band edges of a bulk crystal in our DFT code (4 atoms): 8 s on 16 vCPUs (AMD EPYC).", "r²SCAN+rVV10 relaxation of a slab in our DFT code, 6 runs (160 to 320 atoms): 771 to 16,575 s each on 16 vCPUs (AMD EPYC, Intel Xeon).", "r²SCAN+rVV10 single point of a slab in our DFT code, 4 runs (160 to 320 atoms): 237 to 7,004 s each on 16 vCPUs (AMD EPYC).", "r²SCAN+rVV10 relaxation of a slab in our DFT code (160 atoms): 219 s on 16 vCPUs (AMD EPYC).", "r²SCAN+rVV10 single point of a slab in our DFT code (160 atoms): 86 s on 16 vCPUs (AMD EPYC)."]}